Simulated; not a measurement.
{"material": "amorphous Ge₂₇Sb₁₁As₉Se₅₃", "family": "chalcogenide glasses", "design": {"Ge": 27, "As": 9, "Sb": 11, "Si": 0, "Ga": 0, "chalcogens": {"Se": 100}}, "nominal_atomic_percent": {"Ge": 27, "Sb": 11, "As": 9, "Se": 53.0}, "method": "One small cell of this glass, which a learned potential quenched from the melt. r²SCAN-D3 in the DFT code relaxed the atoms without spin, in a cell whose volume the potential had set, and HSE06 was run on the result. A gap lies between a cell's highest filled and lowest empty levels at Γ. The gap without tail states leaves about four orbitals per hundred atoms out of each band. The formation energy is from the elements' crystals, with no correction. The quench is many orders of magnitude faster than any real melt's, and the glass has no hydrogen or pores, so a deposited film may be denser or lighter. This composition may crystallise or unmix when it is really melted. In tests r²SCAN-D3 lowered the potential's resting cells by 20 to 75 meV/atom, so the potential's structures are approximate.", "check_against_measurements": "None of these values has been checked against measurements.", "atoms_in_the_cell": {"As": 7, "Ge": 21, "Sb": 9, "Se": 42}, "shows_crystalline_order": false, "formation_energy_ev_per_atom": -0.128, "r2scan_gap_ev": 0.711, "r2scan_gap_without_tail_states_ev": 1.385, "hse06_gap_ev": 1.011, "hse06_gap_without_tail_states_ev": 1.775, "relaxation": {"converged": true, "steps": 16, "energy_change_ev": -2.328, "largest_force_left_ev_per_angstrom": 0.05}, "structure_from_the_learned_potential": {"cubic_cell_side_angstrom": 13.227, "positions_angstrom": {"As": [[1.79, 3.616, 12.355], [8.39, 1.762, 13.057], [9.485, 3.407, 3.411], [8.528, 7.109, 2.361], [4.006, 2.738, 11.479], [11.845, 11.848, 4.859], [5.576, 7.258, 11.866]], "Ge": [[10.155, 5.836, 3.732], [5.053, 13.059, 8.362], [0.336, 9.602, 0.838], [6.307, 9.876, 9.117], [4.383, 10.451, 11.018], [3.501, 0.317, 3.172], [9.749, 0.761, 11.227], [10.258, 11.492, 0.704], [1.103, 4.786, 5.52], [13.14, 11.555, 7.043], [12.411, 1.707, 6.697], [9.355, 6.632, 6.041], [13.109, 6.567, 12.32], [8.213, 5.78, 0.196], [9.736, 10.232, 7.157], [2.77, 0.642, 11.135], [3.29, 1.724, 5.955], [8.613, 13.115, 9.096], [7.893, 6.452, 9.435], [8.767, 3.864, 11.712], [12.386, 6.192, 2.533]], "Sb": [[1.379, 13.04, 1.574], [2.938, 7.903, 4.032], [0.504, 10.27, 11.43], [6.065, 0.01, 0.184], [10.631, 1.892, 1.348], [6.398, 5.867, 3.429], [2.229, 7.292, 7.56], [8.644, 2.771, 5.93], [6.95, 9.719, 1.803]], "Se": [[11.588, 5.234, 0.365], [3.785, 2.61, 3.824], [12.041, 8.299, 11.107], [9.708, 12.265, 5.898], [3.036, 12.196, 12.833], [1.385, 2.848, 7.101], [5.792, 11.174, 7.136], [2.914, 12.69, 5.364], [8.487, 8.84, 5.678], [10.007, 6.606, 8.395], [11.916, 9.525, 7.696], [5.771, 5.575, 0.3], [1.14, 5.272, 10.738], [6.442, 0.099, 10.274], [7.208, 4.201, 9.897], [12.162, 0.146, 8.455], [7.326, 3.419, 2.461], [4.982, 9.15, 0.039], [2.795, 12.679, 9.066], [1.6, 10.652, 2.555], [0.647, 1.685, 11.42], [8.184, 10.888, 12.919], [1.321, 7.37, 0.849], [10.925, 3.56, 6.864], [12.563, 0.885, 4.458], [7.36, 5.15, 6.023], [10.759, 2.903, 10.731], [3.376, 5.714, 5.635], [8.804, 10.526, 9.406], [2.284, 9.384, 6.075], [11.292, 9.531, 1.644], [5.417, 8.53, 4.224], [9.665, 12.987, 2.449], [6.104, 7.582, 8.32], [2.574, 8.873, 10.625], [0.32, 4.176, 3.381], [5.677, 12.555, 2.701], [8.068, 7.616, 11.62], [5.19, 1.993, 7.358], [13.134, 6.391, 6.746], [4.672, 2.234, 0.496], [11.497, 12.57, 12.204]]}}, "structure_relaxed_by_dft": {"cubic_cell_side_angstrom": 13.227, "positions_angstrom": {"As": [[1.762, 3.379, 12.59], [8.336, 1.576, 12.746], [9.681, 3.279, 3.267], [8.411, 7.012, 2.799], [4.01, 2.784, 11.665], [11.904, 11.687, 5.019], [5.576, 7.316, 12.095]], "Ge": [[10.202, 5.698, 3.75], [5.035, 13.198, 8.267], [0.358, 9.834, 0.699], [6.185, 9.99, 9.052], [4.492, 10.81, 10.992], [3.494, 0.534, 2.851], [9.655, 0.614, 10.896], [10.34, 11.409, 0.543], [0.961, 4.748, 5.602], [0.072, 11.465, 7.133], [12.345, 1.643, 6.782], [9.31, 6.368, 6.083], [0.188, 6.677, 12.647], [7.988, 5.367, 0.756], [9.71, 9.954, 7.133], [2.683, 0.791, 11.023], [3.2, 1.741, 5.745], [8.594, 12.984, 8.718], [7.647, 6.452, 9.474], [8.65, 3.926, 11.62], [12.505, 6.422, 2.908]], "Sb": [[1.063, 0.267, 1.481], [2.864, 7.977, 4.501], [0.623, 10.277, 11.224], [6.144, 13.191, 13.222], [10.771, 1.634, 0.782], [6.25, 5.723, 3.565], [2.032, 7.095, 7.937], [8.779, 2.528, 5.701], [7.119, 10.011, 1.659]], "Se": [[11.797, 5.47, 0.665], [3.633, 2.875, 3.776], [12.502, 8.05, 10.927], [9.606, 11.927, 5.774], [2.624, 12.438, 12.816], [1.297, 2.871, 7.126], [5.757, 11.316, 7.026], [2.781, 12.79, 5.178], [8.671, 8.602, 5.469], [9.819, 6.605, 8.482], [11.928, 9.569, 7.868], [5.467, 5.67, 0.623], [1.753, 5.418, 11.373], [6.517, 0.391, 10.039], [6.926, 4.226, 9.796], [12.223, 0.098, 8.501], [7.455, 3.366, 2.393], [5.076, 9.403, 0.036], [2.812, 12.717, 9.006], [1.222, 11.113, 2.503], [0.637, 1.954, 10.943], [8.291, 10.913, 12.699], [1.572, 7.81, 0.983], [10.787, 3.417, 7.082], [12.275, 0.785, 4.585], [7.402, 4.777, 6.117], [10.689, 2.766, 10.749], [3.231, 5.629, 5.893], [8.621, 10.461, 9.327], [2.744, 9.246, 6.785], [11.255, 9.339, 1.18], [5.305, 8.366, 4.099], [10.065, 12.889, 2.338], [5.977, 7.661, 8.27], [2.824, 9.005, 10.642], [0.283, 4.164, 3.482], [6.212, 12.301, 2.467], [7.965, 7.49, 11.665], [5.031, 2.082, 7.194], [13.015, 6.513, 6.608], [4.777, 2.137, 0.612], [11.584, 12.742, 12.217]]}}, "run_times": ["a learned potential's quench at 0.5 K/ps in LAMMPS, 4 melts to a run, 4 runs (400 atoms): 6,026 to 7,095 s each on 4 vCPUs (AMD EPYC).", "a learned potential's quench of 6 small cells in LAMMPS (81 atoms): 502 s on 4 vCPUs (AMD EPYC).", "r²SCAN-D3 relaxation, 6 runs (79 to 81 atoms): 149 to 314 s each on 16 vCPUs (AMD EPYC).", "r²SCAN-D3 single point, 6 runs (79 to 81 atoms): 11 to 24 s each on 16 vCPUs (AMD EPYC, Intel Xeon).", "HSE06 single point, 6 runs (79 to 81 atoms): 29 to 52 s each on 16 vCPUs (AMD EPYC, Intel Xeon)."]}